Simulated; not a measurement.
{"property": "energy of a planar fault in a random alloy", "host": "Ir", "host_structure": "fcc", "alloy": "Ir(1−x)Pt(x) at x = 0.5", "fault": "midpoint of the slip by 1/6[1 1 -2] on (1 1 1)", "series": ["The midpoint of the slip by 1/6[1 1 -2] on (1 1 1) in fcc Ir(1−x)Pt(x)"], "definition": "The energy is the excess over the same cell before it slips, for each unit of area. The midpoint lies at or near the top of the slip's barrier. It's the mean over six planes, each slipped in turn, with no atoms changing places, and so with no segregation. The alloy is taken as random, in the host's structure, and needn't be stable so.", "method": "r²SCAN, with plane waves and PAW, in a leaning periodic cell of 72 atoms with no vacuum, and one fault in its 13 Å. The cell is a special quasirandom one of our own making, with as many guests in each plane, annealed so that their pairs, and the changes in those on slipping, are near a random alloy's. Its volume and atoms were relaxed. After each slip the atoms and the cell's height relaxed again, with each atomic plane's centre held sideways. The plane waves faded out smoothly about a cutoff of 570 eV, with Gaussian smearing of 0.2 eV, and energies are taken to zero width. It was relaxed on 3×3×2 k-points, and its energy is on 6×6×4. The DFT code's search for lower electronic states ran on each final structure, on the coarser mesh, and included magnetic ones. PBEsol and RPBE repeated every slip as single points on r²SCAN's structures, at 330 and 330 eV. The structures were scaled by 0.996 for PBEsol and 1.011 for RPBE, which brings the pure host to that functional's own volume. There is no spin–orbit coupling, and no vibration or temperature. r²SCAN took 3 such cells, from different seeds, and the energy is their mean. The other methods took the first alone, and add r²SCAN's change from that to the mean. The details below are the first's.", "known_errors": "The energy of slip hasn't been checked against measurements. Denser k-meshes moved three metallic alloys' energies by about 2 mJ/m² or less, which is up to a third of a small one. Six pure metals in this short cell were within 3 mJ/m² of their own records, which is 16% for Ag. Dilute cells from different seeds can be alike, and then understate the error. ", "fault_energy_mJ_per_m2": {"r2SCAN": 419, "PBEsol": 443, "RPBE": 368}, "agreement": "The methods agree on the sign. They span 75, or 18% of their mean size.", "by_cell_r2SCAN_mJ_per_m2": [418, 422, 417], "by_slip_mJ_per_m2": {"r2SCAN": [408, 446, 397, 429, 421, 409], "PBEsol": [432, 469, 421, 450, 444, 435], "RPBE": [359, 393, 348, 377, 369, 359]}, "standard_deviation_of_single_slips_r2SCAN_mJ_per_m2": 17.6, "at_the_fault_r2SCAN": {"on_the_coarser_mesh_mJ_per_m2": 431, "expansion_along_the_normal_ang": 0.09, "bonds_across_a_plane": {"Ir–Ir": {"count": 6.0, "mean_ang": 2.698}, "Ir–Pt": {"count": 12.8, "mean_ang": 2.742}, "Pt–Pt": {"count": 6.7, "mean_ang": 2.773}}}, "before_the_slip_r2SCAN": {"a_ang": 3.891, "a_over_the_host's": 1.012, "bonds_in_the_cell": {"Ir–Ir": {"count": 107.0, "mean_ang": 2.726}, "Ir–Pt": {"count": 218.0, "mean_ang": 2.756}, "Pt–Pt": {"count": 107.0, "mean_ang": 2.771}}, "mean_bader_charges_e": {"Pt": -0.09, "Ir": 0.09}, "cell_ang": [[8.255, -4.766, 0.0], [0.0, 9.532, 0.0], [0.0, 0.0, 13.48]], "atoms_ang": ["Pt 1.377 0.810 1.124", "Pt 2.738 3.204 1.150", "Ir 4.113 0.744 1.140", "Pt 5.491 3.188 1.128", "Pt 6.854 0.762 1.119", "Pt 0.040 7.917 1.102", "Ir 1.411 5.544 1.099", "Ir 2.782 -1.613 1.122", "Ir 4.128 5.588 1.101", "Ir 5.488 -1.576 1.137", "Pt 6.877 -3.947 1.111", "Ir -0.034 3.199 1.161", "Ir 2.750 1.595 3.350", "Pt 4.114 4.010 3.404", "Pt 5.477 1.562 3.376", "Pt 6.888 3.988 3.394", "Pt -0.020 6.314 3.369", "Pt 1.395 -0.764 3.389", "Pt 2.747 6.355 3.333", "Ir 4.148 -0.795 3.316", "Ir 5.524 -3.155 3.362", "Ir 6.882 -0.878 3.373", "Ir 0.006 1.630 3.387", "Ir 1.335 3.961 3.381", "Ir -0.030 0.013 5.640", "Pt 1.375 2.381 5.598", "Pt 2.759 0.006 5.628", "Pt 4.142 2.412 5.637", "Pt 5.526 -0.010 5.615", "Ir 6.899 2.414 5.612", "Ir 0.002 4.745 5.607", "Pt 1.353 7.117 5.638", "Ir 2.718 4.754 5.637", "Pt 4.142 -2.412 5.579", "Ir 5.548 4.791 5.622", "Ir 6.908 -2.414 5.605", "Ir 1.361 0.830 7.874", "Ir 2.712 3.131 7.868", "Ir 4.088 0.799 7.894", "Pt 5.497 3.167 7.857", "Pt 6.920 0.787 7.839", "Pt 0.018 7.993 7.873", "Ir 1.404 5.514 7.844", "Pt 2.752 -1.580 7.896", "Pt 4.113 5.532 7.865", "Pt 5.525 -1.588 7.888", "Ir 6.879 -3.935 7.823", "Ir 0.010 3.180 7.835", "Ir 2.752 1.544 10.060", "Pt 4.105 3.977 10.142", "Pt 5.488 1.533 10.105", "Pt 6.863 4.003 10.109", "Pt 0.028 6.364 10.091", "Ir 1.400 -0.777 10.149", "Ir 2.750 6.401 10.132", "Ir 4.131 -0.803 10.118", "Ir 5.493 -3.154 10.114", "Ir 6.855 -0.832 10.141", "Pt -0.011 1.588 10.085", "Pt 1.388 3.985 10.078", "Ir -0.012 -0.009 12.335", "Pt 1.350 2.395 12.343", "Pt 2.755 -0.018 12.354", "Pt 4.107 2.378 12.372", "Ir 5.505 -0.031 12.360", "Pt 6.871 2.401 12.342", "Pt -0.001 4.774 12.362", "Ir 1.405 7.151 12.352", "Ir 2.764 4.813 12.377", "Pt 4.154 -2.398 12.358", "Ir 5.509 4.804 12.358", "Ir 6.869 -2.380 12.355"]}, "run_times": ["r²SCAN relaxation of the perfect crystal, in the DFT code (1 atoms): 14 s on 8 vCPUs (AMD EPYC).", "r²SCAN relaxation and single point of the perfect alloy, in the DFT code, 3 runs (72 atoms): 1,120 to 1,169 s each on 16 vCPUs (AMD EPYC).", "r²SCAN relaxation and single point of the alloy, slipped on one plane, in the DFT code, 18 runs (72 atoms): 933 to 1,428 s each on 16 vCPUs (AMD EPYC).", "PBEsol search for the perfect crystal's volume, in the DFT code (1 atoms): 5 s on 8 vCPUs (AMD EPYC).", "PBEsol single points on r²SCAN's structures, in the DFT code, 7 runs (72 atoms): 214 to 360 s each on 16 vCPUs (AMD EPYC).", "RPBE search for the perfect crystal's volume, in the DFT code (1 atoms): 4 s on 8 vCPUs (AMD EPYC).", "RPBE single points on r²SCAN's structures, in the DFT code, 7 runs (72 atoms): 219 to 290 s each on 16 vCPUs (AMD EPYC)."]}